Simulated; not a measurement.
{"material": "P2₁/m HfS₃(001) on Pmc2₁ AlInN₂(010) [wurtzite (10-10)]", "family": "junctions of semiconductors and insulators", "design": {"substrate": "AlInN2", "film": "HfS3", "fit": 1}, "method": "One abrupt interface between two stoichiometric slabs in vacuum, at 0 K, with the film strained to the substrate. Indices are on the axes of each space group's standard setting. Each crystal was relaxed beforehand in r²SCAN+rVV10 in VASP. The learned potential PET-MAD ranked its faces and endings, and with D3 chose the arrangement, and but for magnetic metals and some other magnets set the film's thinning and inner displacements and each slab's far face, which DFT holds as they are. r²SCAN+rVV10 in our DFT code (PAW, 480 eV, dipole correction) relaxed up to 6 Å on each side of the interface, and the same atoms of each slab alone, for up to three pairs of endings. The values are those of the pair with the highest work of separation less the cost of its two cuts, which is the potential's less what the bare slabs gain in DFT. Band edges are those of the unstrained bulk crystals in HSE06, plus any spin–orbit shift from r²SCAN in VASP, lined up by the atoms' potentials in each slab's middle, and followed to the interface along any field there.", "check_against_measurements": {"summary": "The valence offsets were compared with published measurements on 103 pairs, whatever face was measured, and the conduction offsets on 40, many of them derived from measured gaps. They were 0.91 and 0.93 eV off (root mean square). Half of the valence offsets were within 0.38 eV, but 19 missed by over 1 eV, and the worst by 3.9 eV. Sorted afterwards, those with a face that is said to be made neutral by a partly filled plane, or with a warning of a field, did no better than predicting no change, and those with a gap of over 6 eV were about 1.2 eV off. The work and the dipole are unchecked. About a fifth of the library was added after this comparison: most of its magnets, ordered alloys and semimetals, every crystal of over 24 atoms, and those with Pr, Nd or a noble gas.", "properties": {"valence offset": {"bar": "missed, with a mean error in a change of 0.92 eV, against a bar of 0.35 and 1.76 for predicting no change", "least_change_taken_as_resolved": "0.95 eV"}, "conduction offset": {"bar": "missed, with a mean error in a change of 0.70 eV, against a bar of 0.35 and 1.42 for predicting no change", "least_change_taken_as_resolved": "0.95 eV"}}}, "warnings": ["Under this face, AlInN₂'s ordered cell has planes with unlike shares of In and Al, where a random alloy's are alike. So its bare levels and the values belong to this ordering and ending, and needn't be the alloy's.", "AlInN₂ is a small ordered cell, which stands for a crystal whose mixed atoms are usually disordered. Its gap and band edges may differ from a random one's by a few tenths of an eV.", "Nothing tests how far the two crystals would react in time, or whether this interface could be grown. Other faces, endings or oxygen contents can give very different values."], "substrate": {"formula": "AlInN2", "space_group": "Pmc2_1", "lattice_lengths_A": [3.288, 5.762, 5.368], "face": "(010)", "cells_in_the_ending": 1, "outer_planes_before_relaxing": "InN, AlN at 1.0 Å, AlN at 2.7 Å", "on_the_relaxed_bare_face": "each element's outermost atom lies at a depth of 0.0 Å for N, 0.1 Å for In and 0.8 Å for Al", "hse06_gap_eV": 2.51, "r2scan_rvv10_gap_without_spin_orbit_coupling_eV": 1.75, "spin_orbit_coupling_included": true, "bare_ionisation_energy_eV": 6.04, "bare_electron_affinity_eV": 3.53}, "film": {"formula": "HfS3", "space_group": "P2_1/m", "lattice_lengths_A": [5.096, 3.591, 8.996], "face": "(001)", "cells_in_the_ending": 1, "outer_planes_before_relaxing": "S₂, Hf at 1.6 Å, S at 2.5 Å", "on_the_relaxed_bare_face": "each element's outermost atom lies at a depth of 0.0 Å for S and 1.6 Å for Hf", "note": "The lattice lengths are the unstrained crystal's, and the bare levels the strained film's.", "hse06_gap_eV": 1.94, "r2scan_rvv10_gap_without_spin_orbit_coupling_eV": 1.41, "spin_orbit_coupling_included": true, "bare_ionisation_energy_eV": 6.45, "bare_electron_affinity_eV": 4.51}, "fit": "5 cells of HfS₃(001) on 5 of AlInN₂(010), with [1-10] along [10-1], in 88.3 Å² and 280 atoms; the film is strained by +1.0% and −4.5% in the plane and +1.6% along its normal", "values": {"valence_offset_eV": -0.57, "conduction_offset_eV": -1.14, "work_of_separation_J_per_m2": 0.48, "shortest_distance_across_A": 2.97, "interface_dipole_eV": -0.16, "alignment": "staggered (type II), with the lower conduction edge in HfS₃ and the higher valence edge in AlInN₂"}, "standard_errors": {}, "definitions": {"valence_offset_eV": "The film's valence edge less the substrate's.", "conduction_offset_eV": "The film's conduction edge less the substrate's.", "work_of_separation_J_per_m2": "The energy to part the interface into two relaxed slabs, with the film still strained.", "shortest_distance_across_A": "The shortest distance between an atom of the substrate and one of the film.", "interface_dipole_eV": "How far joining raises the film's levels against the substrate's, from where a common vacuum level puts them."}, "search": ["the learned potential PET-MAD, with D3's dispersion, relaxed 32 placings, and has a work of separation of 0.51 J/m² for this one", "AlInN₂ ends, before relaxing and in one cell of its face, in InN, AlN at 1.0 Å, AlN at 2.7 Å", "HfS₃ ends, before relaxing and in one cell of its face, in S₂, Hf at 1.6 Å, S at 2.5 Å", "AlInN₂'s indices are on its ordered cell's axes, and its (010) is the (10-10) face of its parent wurtzite"], "other_endings": [], "bonding": "shortest distance across 2.97 Å (S–In, the film's atom first); contacts within 1.17 times their covalent radii and 0.7 Å of both atoms' shortest: none", "structure": {"cell_A": [[3.288, 5.368, 0.0], [-13.152, 5.368, 0.0], [0.0, 0.0, 61.44]], "symbols": "In N Al N N Al N In In N Al N N Al N In In N Al N N Al N In In N Al N N Al N In In N Al N N Al N In In N Al N N Al N In In N Al N N Al N In In N Al N N Al N In In N Al N N Al N In In N Al N N Al N In In N Al N N Al N In In N Al N N Al N In In N Al N N Al N In In N Al N N Al N In In N Al N N Al N In In N Al N N Al N In In N Al N N Al N In In N Al N N Al N In In N Al N N Al N In In N Al N N Al N In S S Hf S S Hf S S S S Hf S S Hf S S S S Hf S S Hf S S S S Hf S S Hf S S S S Hf S S Hf S S S S Hf S S Hf S S S S Hf S S Hf S S S S Hf S S Hf S S S S Hf S S Hf S S S S Hf S S Hf S S S S Hf S S Hf S S S S Hf S S Hf S S S S Hf S S Hf S S S S Hf S S Hf S S S S Hf S S Hf S S", "substrate_atoms": 160, "positions_from_the_learned_potential_A": [[-9.87, 10.54, 7.0], [-9.86, 8.5, 6.85], [-8.22, 8.03, 7.63], [-8.22, 6.15, 7.87], [-8.22, 8.84, 9.39], [-11.51, 5.35, 9.61], [-9.86, 5.88, 10.42], [-9.87, 8.06, 10.49], [-9.86, 10.73, 12.52], [-9.86, 8.55, 12.6], [-8.22, 8.04, 13.46], [-8.22, 6.16, 13.61], [-8.22, 8.85, 15.16], [-11.51, 5.36, 15.31], [-9.86, 5.87, 16.17], [-9.86, 8.05, 16.25], [-9.86, 10.73, 18.28], [-9.86, 8.55, 18.36], [-8.22, 8.04, 19.22], [-8.22, 6.16, 19.38], [-8.22, 8.85, 20.92], [-11.51, 5.36, 21.07], [-9.86, 5.87, 21.94], [-9.86, 8.05, 22.02], [-0.0, 0.01, 24.04], [-9.86, 8.56, 24.12], [-8.2, 8.04, 24.95], [-8.22, 6.17, 25.11], [-8.2, 8.85, 26.69], [-11.52, 5.38, 26.87], [-9.86, 5.85, 27.62], [-9.86, 7.9, 27.54], [-9.87, 5.17, 7.0], [-6.58, 8.5, 6.85], [-4.93, 8.03, 7.63], [-4.93, 6.15, 7.87], [-8.22, 3.48, 9.39], [-8.22, 5.35, 9.61], [-6.58, 5.88, 10.42], [-6.58, 8.06, 10.49], [-9.86, 5.36, 12.52], [-6.58, 8.55, 12.6], [-4.93, 8.04, 13.46], [-4.93, 6.16, 13.61], [-8.22, 3.48, 15.16], [-8.22, 5.36, 15.31], [-6.58, 5.87, 16.17], [-6.58, 8.05, 16.25], [-9.86, 5.36, 18.28], [-6.58, 8.55, 18.36], [-4.93, 8.04, 19.22], [-4.93, 6.16, 19.38], [-8.22, 3.48, 20.92], [-8.22, 5.36, 21.07], [-6.58, 5.87, 21.94], [-6.58, 8.05, 22.02], [-9.86, 5.38, 24.04], [-6.57, 8.57, 24.11], [-4.93, 8.04, 24.96], [-4.93, 6.17, 25.1], [-8.22, 3.49, 26.68], [-8.2, 5.38, 26.87], [-6.56, 5.87, 27.63], [-6.55, 7.93, 27.65], [-6.58, 5.17, 7.0], [-6.58, 3.13, 6.85], [-4.93, 2.66, 7.63], [-1.65, 6.15, 7.87], [-4.93, 3.48, 9.39], [-4.93, 5.35, 9.61], [-3.29, 5.88, 10.42], [-6.58, 2.69, 10.49], [-6.58, 5.36, 12.52], [-6.58, 3.18, 12.6], [-4.93, 2.67, 13.46], [-1.64, 6.16, 13.61], [-4.93, 3.48, 15.16], [-4.93, 5.36, 15.31], [-3.29, 5.87, 16.17], [-3.29, 8.05, 16.25], [-6.58, 5.36, 18.28], [-6.58, 3.18, 18.36], [-4.93, 2.67, 19.22], [-1.64, 6.16, 19.38], [-4.93, 3.48, 20.92], [-4.93, 5.36, 21.07], [-3.29, 5.87, 21.94], [-3.29, 8.05, 22.02], [-6.57, 5.38, 24.04], [-6.57, 3.2, 24.11], [-4.93, 2.67, 24.95], [-1.64, 6.17, 25.11], [-4.91, 3.5, 26.68], [-4.92, 5.4, 26.87], [-3.28, 5.93, 27.6], [-3.27, 7.99, 27.64], [-0.0, 5.17, 7.0], [-0.0, 3.13, 6.85], [-11.51, 8.03, 7.63], [-11.51, 6.15, 7.87], [1.64, 3.48, 9.39], [1.64, 5.35, 9.61], [-0.0, 0.51, 10.42], [-0.0, 2.69, 10.49], [0.0, 5.36, 12.52], [0.0, 3.18, 12.6], [-11.51, 8.04, 13.46], [-11.51, 6.16, 13.61], [1.64, 3.48, 15.16], [1.64, 5.36, 15.31], [0.0, 0.5, 16.17], [0.0, 2.68, 16.25], [0.0, 5.36, 18.28], [0.0, 3.18, 18.36], [-11.51, 8.04, 19.22], [-11.51, 6.16, 19.38], [1.64, 3.48, 20.92], [1.64, 5.36, 21.07], [0.0, 0.5, 21.94], [0.0, 2.68, 22.02], [-0.0, 5.38, 24.04], [-0.0, 3.2, 24.11], [-11.52, 8.03, 24.95], [-11.51, 6.16, 25.11], [1.63, 3.48, 26.67], [1.65, 5.37, 26.87], [-0.0, 0.52, 27.61], [-0.02, 2.59, 27.67], [-3.29, 5.17, 7.0], [-3.29, 3.13, 6.85], [-1.64, 2.66, 7.63], [-1.65, 0.78, 7.87], [-1.65, 3.48, 9.39], [-1.64, 5.35, 9.61], [-0.0, 5.88, 10.42], [-3.29, 2.69, 10.49], [-3.29, 5.36, 12.52], [-3.29, 3.18, 12.6], [-1.64, 2.67, 13.46], [-1.64, 0.8, 13.61], [-1.64, 3.48, 15.16], [-1.64, 5.36, 15.31], [0.0, 5.87, 16.17], [-3.29, 2.68, 16.25], [-3.29, 5.36, 18.28], [-3.29, 3.18, 18.36], [-1.64, 2.67, 19.22], [-1.64, 0.8, 19.38], [-1.64, 3.48, 20.92], [-1.64, 5.36, 21.07], [0.0, 5.87, 21.94], [-3.29, 2.68, 22.02], [-3.29, 5.38, 24.04], [-3.29, 3.2, 24.11], [-1.64, 2.67, 24.96], [-1.65, 0.79, 25.11], [-1.66, 3.47, 26.69], [-1.66, 5.37, 26.87], [-0.01, 5.81, 27.62], [-3.29, 2.5, 27.59], [-4.5, 6.86, 54.59], [-7.18, 5.5, 54.59], [-8.8, 6.71, 53.01], [-6.5, 7.79, 52.11], [-8.14, 5.1, 51.13], [-5.84, 6.18, 50.24], [-7.47, 7.39, 48.66], [-5.55, 8.18, 48.64], [-8.04, 5.22, 45.55], [-6.12, 6.0, 45.54], [-7.74, 7.21, 43.96], [-5.43, 8.29, 43.06], [-7.08, 5.6, 42.07], [-4.78, 6.67, 41.18], [-6.4, 7.89, 39.6], [-9.09, 6.53, 39.58], [-6.98, 5.71, 36.48], [-5.05, 6.49, 36.48], [-6.67, 7.71, 34.89], [-8.96, 6.62, 34.01], [-6.02, 6.09, 32.99], [-8.32, 5.04, 32.12], [-5.41, 8.39, 30.55], [-8.09, 7.03, 30.52], [-9.11, 4.71, 54.59], [-8.5, 8.72, 54.59], [-10.12, 9.93, 53.01], [-11.1, 5.64, 52.11], [-9.46, 8.32, 51.13], [-7.16, 9.4, 50.24], [-12.07, 5.24, 48.66], [-10.15, 6.03, 48.64], [-9.36, 8.44, 45.55], [-7.43, 9.22, 45.54], [-12.34, 5.07, 43.96], [-10.04, 6.14, 43.06], [-8.39, 8.82, 42.07], [-9.38, 4.53, 41.18], [-11.01, 5.74, 39.6], [-10.4, 9.75, 39.58], [-8.29, 8.93, 36.48], [-9.65, 4.35, 36.48], [-11.27, 5.56, 34.89], [-10.29, 9.87, 34.01], [-7.32, 9.32, 33.02], [-9.63, 8.25, 32.17], [-10.0, 6.23, 30.65], [-9.29, 10.25, 30.58], [1.41, 5.78, 54.59], [-1.26, 4.42, 54.59], [-2.88, 5.64, 53.01], [-0.58, 6.71, 52.11], [-2.22, 4.03, 51.13], [0.08, 5.1, 50.24], [-1.55, 6.32, 48.66], [-2.92, 1.74, 48.64], [-2.12, 4.14, 45.55], [-0.2, 4.92, 45.54], [-1.82, 6.14, 43.96], [-2.8, 1.84, 43.06], [-1.16, 4.53, 42.07], [1.14, 5.6, 41.18], [-0.49, 6.81, 39.6], [-3.17, 5.45, 39.58], [-1.06, 4.64, 36.48], [0.87, 5.42, 36.48], [-0.75, 6.64, 34.89], [-3.06, 5.57, 34.01], [-0.08, 5.04, 33.0], [-2.39, 3.99, 32.15], [-2.69, 2.02, 30.52], [-2.09, 5.94, 30.56], [-10.42, 7.93, 54.59], [0.05, 1.2, 54.59], [-1.57, 2.42, 53.01], [0.74, 3.49, 52.11], [-0.91, 0.81, 51.13], [-11.76, 7.25, 50.24], [-0.24, 3.09, 48.66], [1.69, 3.88, 48.64], [-0.81, 0.92, 45.55], [-12.03, 7.07, 45.54], [-0.5, 2.92, 43.96], [1.8, 3.99, 43.06], [0.16, 1.31, 42.07], [-10.7, 7.75, 41.18], [0.83, 3.59, 39.6], [-1.85, 2.23, 39.58], [0.26, 1.42, 36.48], [-10.97, 7.57, 36.48], [0.56, 3.42, 34.89], [-1.73, 2.34, 33.98], [-11.94, 7.18, 33.02], [-1.07, 0.72, 32.12], [1.95, 4.09, 30.5], [-0.74, 2.75, 30.51], [-3.19, 3.63, 54.59], [-2.58, 7.64, 54.59], [-7.49, 3.49, 53.01], [-5.18, 4.57, 52.11], [-3.54, 7.25, 51.13], [-4.53, 2.96, 50.24], [-6.15, 4.17, 48.66], [-4.23, 4.96, 48.64], [-3.44, 7.36, 45.55], [-4.8, 2.78, 45.54], [-6.42, 3.99, 43.96], [-4.12, 5.07, 43.06], [-5.76, 2.38, 42.07], [-3.46, 3.45, 41.18], [-5.09, 4.66, 39.6], [-7.77, 3.31, 39.58], [-5.66, 2.49, 36.48], [-3.74, 3.27, 36.48], [-5.36, 4.49, 34.89], [-7.66, 3.41, 33.97], [-4.7, 2.88, 33.0], [-3.72, 7.15, 32.12], [-4.01, 5.17, 30.56], [-6.75, 3.71, 30.39]], "relaxed_positions_A": [[-9.87, 10.54, 7.0], [-9.86, 8.5, 6.85], [-8.22, 8.03, 7.63], [-8.22, 6.15, 7.87], [-8.22, 8.84, 9.39], [-11.51, 5.35, 9.61], [-9.86, 5.88, 10.42], [-9.87, 8.06, 10.49], [-9.86, 10.73, 12.52], [-9.86, 8.55, 12.6], [-8.22, 8.04, 13.46], [-8.22, 6.16, 13.61], [-8.22, 8.85, 15.16], [-11.51, 5.36, 15.31], [-9.86, 5.87, 16.17], [-9.86, 8.05, 16.25], [-9.86, 10.73, 18.28], [-9.86, 8.55, 18.36], [-8.22, 8.04, 19.22], [-8.22, 6.16, 19.38], [-8.22, 8.85, 20.92], [-11.51, 5.36, 21.07], [-9.86, 5.87, 21.94], [-9.86, 8.05, 22.02], [0.0, 0.01, 24.05], [-9.86, 8.56, 24.13], [-8.21, 8.04, 24.95], [-8.22, 6.17, 25.13], [-8.2, 8.85, 26.69], [-11.51, 5.37, 26.89], [-9.86, 5.85, 27.66], [-9.86, 7.91, 27.55], [-9.87, 5.17, 7.0], [-6.58, 8.5, 6.85], [-4.93, 8.03, 7.63], [-4.93, 6.15, 7.87], [-8.22, 3.48, 9.39], [-8.22, 5.35, 9.61], [-6.58, 5.88, 10.42], [-6.58, 8.06, 10.49], [-9.86, 5.36, 12.52], [-6.58, 8.55, 12.6], [-4.93, 8.04, 13.46], [-4.93, 6.16, 13.61], [-8.22, 3.48, 15.16], [-8.22, 5.36, 15.31], [-6.58, 5.87, 16.17], [-6.58, 8.05, 16.25], [-9.86, 5.36, 18.28], [-6.58, 8.55, 18.36], [-4.93, 8.04, 19.22], [-4.93, 6.16, 19.38], [-8.22, 3.48, 20.92], [-8.22, 5.36, 21.07], [-6.58, 5.87, 21.94], [-6.58, 8.05, 22.02], [-9.86, 5.38, 24.05], [-6.57, 8.56, 24.12], [-4.92, 8.03, 24.96], [-4.93, 6.16, 25.13], [-8.21, 3.48, 26.68], [-8.2, 5.37, 26.89], [-6.56, 5.85, 27.67], [-6.56, 7.91, 27.63], [-6.58, 5.17, 7.0], [-6.58, 3.13, 6.85], [-4.93, 2.66, 7.63], [-1.65, 6.15, 7.87], [-4.93, 3.48, 9.39], [-4.93, 5.35, 9.61], [-3.29, 5.88, 10.42], [-6.58, 2.69, 10.49], [-6.58, 5.36, 12.52], [-6.58, 3.18, 12.6], [-4.93, 2.67, 13.46], [-1.64, 6.16, 13.61], [-4.93, 3.48, 15.16], [-4.93, 5.36, 15.31], [-3.29, 5.87, 16.17], [-3.29, 8.05, 16.25], [-6.58, 5.36, 18.28], [-6.58, 3.18, 18.36], [-4.93, 2.67, 19.22], [-1.64, 6.16, 19.38], [-4.93, 3.48, 20.92], [-4.93, 5.36, 21.07], [-3.29, 5.87, 21.94], [-3.29, 8.05, 22.02], [-6.57, 5.38, 24.05], [-6.57, 3.2, 24.12], [-4.93, 2.67, 24.96], [-1.64, 6.16, 25.13], [-4.91, 3.49, 26.69], [-4.93, 5.38, 26.89], [-3.28, 5.89, 27.65], [-3.27, 7.96, 27.64], [-0.0, 5.17, 7.0], [-0.0, 3.13, 6.85], [-11.51, 8.03, 7.63], [-11.51, 6.15, 7.87], [1.64, 3.48, 9.39], [1.64, 5.35, 9.61], [-0.0, 0.51, 10.42], [-0.0, 2.69, 10.49], [0.0, 5.36, 12.52], [0.0, 3.18, 12.6], [-11.51, 8.04, 13.46], [-11.51, 6.16, 13.61], [1.64, 3.48, 15.16], [1.64, 5.36, 15.31], [0.0, 0.5, 16.17], [0.0, 2.68, 16.25], [0.0, 5.36, 18.28], [0.0, 3.18, 18.36], [-11.51, 8.04, 19.22], [-11.51, 6.16, 19.38], [1.64, 3.48, 20.92], [1.64, 5.36, 21.07], [0.0, 0.5, 21.94], [0.0, 2.68, 22.02], [0.0, 5.38, 24.05], [-0.0, 3.19, 24.12], [-11.52, 8.03, 24.95], [-11.5, 6.16, 25.13], [1.63, 3.47, 26.68], [1.65, 5.35, 26.89], [-0.0, 0.49, 27.65], [-0.01, 2.56, 27.65], [-3.29, 5.17, 7.0], [-3.29, 3.13, 6.85], [-1.64, 2.66, 7.63], [-1.65, 0.78, 7.87], [-1.65, 3.48, 9.39], [-1.64, 5.35, 9.61], [-0.0, 5.88, 10.42], [-3.29, 2.69, 10.49], [-3.29, 5.36, 12.52], [-3.29, 3.18, 12.6], [-1.64, 2.67, 13.46], [-1.64, 0.8, 13.61], [-1.64, 3.48, 15.16], [-1.64, 5.36, 15.31], [0.0, 5.87, 16.17], [-3.29, 2.68, 16.25], [-3.29, 5.36, 18.28], [-3.29, 3.18, 18.36], [-1.64, 2.67, 19.22], [-1.64, 0.8, 19.38], [-1.64, 3.48, 20.92], [-1.64, 5.36, 21.07], [0.0, 5.87, 21.94], [-3.29, 2.68, 22.02], [-3.29, 5.37, 24.05], [-3.29, 3.19, 24.12], [-1.64, 2.66, 24.96], [-1.64, 0.79, 25.13], [-1.66, 3.47, 26.69], [-1.65, 5.35, 26.89], [-0.0, 5.8, 27.65], [-3.29, 2.49, 27.59], [-4.51, 6.86, 54.6], [-7.19, 5.5, 54.6], [-8.81, 6.72, 53.02], [-6.51, 7.79, 52.12], [-8.15, 5.11, 51.14], [-5.85, 6.18, 50.25], [-7.48, 7.39, 48.67], [-5.56, 8.18, 48.65], [-8.05, 5.22, 45.56], [-6.13, 6.0, 45.55], [-7.75, 7.22, 43.97], [-5.44, 8.29, 43.07], [-7.09, 5.61, 42.08], [-4.79, 6.68, 41.18], [-6.41, 7.89, 39.61], [-9.1, 6.53, 39.59], [-6.99, 5.72, 36.49], [-5.06, 6.5, 36.49], [-6.68, 7.72, 34.9], [-8.98, 6.64, 34.02], [-6.03, 6.1, 33.0], [-8.33, 5.05, 32.12], [-5.42, 8.4, 30.54], [-8.07, 7.02, 30.5], [-9.12, 4.71, 54.6], [-8.51, 8.72, 54.6], [-10.13, 9.94, 53.02], [-11.11, 5.65, 52.12], [-9.47, 8.33, 51.14], [-7.17, 9.4, 50.25], [-12.08, 5.25, 48.67], [-10.16, 6.04, 48.65], [-9.37, 8.44, 45.56], [-7.44, 9.22, 45.55], [-12.35, 5.07, 43.97], [-10.05, 6.14, 43.07], [-8.4, 8.83, 42.08], [-9.39, 4.53, 41.18], [-11.02, 5.74, 39.61], [-10.41, 9.75, 39.59], [-8.3, 8.94, 36.49], [-9.66, 4.35, 36.49], [-11.28, 5.57, 34.9], [-10.3, 9.87, 34.01], [-7.34, 9.33, 33.02], [-9.65, 8.25, 32.13], [-9.99, 6.24, 30.63], [-9.3, 10.25, 30.56], [1.4, 5.79, 54.6], [-1.27, 4.43, 54.6], [-2.89, 5.65, 53.02], [-0.59, 6.72, 52.12], [-2.23, 4.03, 51.14], [0.07, 5.11, 50.25], [-1.56, 6.32, 48.67], [-2.93, 1.74, 48.65], [-2.13, 4.15, 45.56], [-0.21, 4.93, 45.55], [-1.83, 6.15, 43.97], [-2.81, 1.85, 43.07], [-1.17, 4.53, 42.08], [1.13, 5.61, 41.18], [-0.5, 6.82, 39.61], [-3.18, 5.46, 39.59], [-1.07, 4.65, 36.49], [0.86, 5.43, 36.49], [-0.76, 6.64, 34.9], [-3.07, 5.58, 34.02], [-0.1, 5.04, 33.01], [-2.41, 4.0, 32.13], [-2.7, 2.01, 30.52], [-2.09, 5.94, 30.54], [-10.43, 7.93, 54.6], [0.04, 1.21, 54.6], [-1.58, 2.42, 53.02], [0.73, 3.5, 52.12], [-0.92, 0.81, 51.14], [-11.77, 7.26, 50.25], [-0.24, 3.1, 48.67], [1.68, 3.89, 48.65], [-0.82, 0.93, 45.56], [-12.04, 7.08, 45.55], [-0.51, 2.92, 43.97], [1.79, 4.0, 43.07], [0.15, 1.31, 42.08], [-10.7, 7.75, 41.18], [0.82, 3.6, 39.61], [-1.86, 2.24, 39.59], [0.25, 1.42, 36.49], [-10.98, 7.57, 36.49], [0.55, 3.42, 34.9], [-1.74, 2.35, 33.99], [-11.95, 7.18, 33.02], [-1.08, 0.72, 32.12], [1.91, 4.11, 30.48], [-0.75, 2.75, 30.51], [-3.2, 3.64, 54.6], [-2.59, 7.65, 54.6], [-7.5, 3.5, 53.02], [-5.19, 4.57, 52.12], [-3.55, 7.26, 51.14], [-4.54, 2.96, 50.25], [-6.16, 4.17, 48.67], [-4.24, 4.96, 48.65], [-3.45, 7.37, 45.56], [-4.81, 2.78, 45.55], [-6.43, 4.0, 43.97], [-4.13, 5.07, 43.07], [-5.77, 2.39, 42.08], [-3.47, 3.46, 41.18], [-5.1, 4.67, 39.61], [-7.78, 3.31, 39.59], [-5.67, 2.5, 36.49], [-3.75, 3.28, 36.49], [-5.37, 4.5, 34.9], [-7.67, 3.42, 33.99], [-4.71, 2.89, 33.01], [-3.73, 7.15, 32.11], [-4.03, 5.2, 30.53], [-6.74, 3.73, 30.4]], "largest_force_eV_per_A": 0.012}, "run_times": ["structure search with the learned potential PET-MAD and D3 (280 atoms): 403 s on 16 vCPUs (AMD EPYC).", "r²SCAN+rVV10 potentials and edges of a bulk crystal in our DFT code, 2 runs (8 atoms): 5 to 7 s each on 16 vCPUs (AMD EPYC, Intel Xeon).", "HSE06 band edges of a bulk crystal in our DFT code, 2 runs (8 atoms): 9 to 13 s each on 16 vCPUs (AMD EPYC, Intel Xeon).", "r²SCAN+rVV10 relaxation of a slab in our DFT code, 3 runs (120 to 280 atoms): 196 to 3,596 s each on 16 vCPUs (Intel Xeon).", "r²SCAN+rVV10 single point of a slab in our DFT code, 3 runs (120 to 280 atoms): 99 to 2,599 s each on 16 vCPUs (Intel Xeon)."]}